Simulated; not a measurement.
{"film": "amorphous In–Ga–Zn oxide (In:Ga:Zn = 2:3:1)", "defect": "a doubly ionised oxygen vacancy", "series": "Oxygen vacancies in whole cells of amorphous In–Ga–Zn oxides, from film to film", "method": "Plane-wave PAW DFT in our DFT code, at the one k-point (¼, ¼, ¼) and at the film's own fixed lattice. r²SCAN found the structures, with the middle of a smooth cutoff at 330 eV in the searches and then at 540 eV. HSE06, DD-PBE0 and HISS are single points at those structures, at 510 eV. DD-PBE0 has 1/ε∞ = 0.282 of exact exchange, by the film's calculated ε∞, and HISS is a double range-separated hybrid. An even number of electrons was relaxed without spin, and then tested for a lower magnetic state in r²SCAN, but not in the hybrids. \"HSE06, relaxed\" has each structure converged again in HSE06. The search alone was at the k-point (½, ½, ½). A site is named by the metals about its O in the perfect film. A vacancy's site is the O's place that is left over when all O are matched to those by the least movement. The vacancy was relaxed at every O, and again with each near O halfway into it. Further starts came from a learned potential, which relaxed nine hard shakes at every O, and annealed the 16 lowest sites for 16 ps at up to 900 K. The neutral vacancy was relaxed at every O and about the lowest ionised forms, with metals drawn together, but had no anneal of its own, which may raise the level. A neutral form counts only if it keeps its electrons, though one that gives them to the conduction band may lie lower. A minimum or a hop wasn't kept if its atoms that move over 0.5 Å (16 or more, for a neutral form) form a chain across the cell, and so join their own images. A glass can relax for good when it's disturbed. So at low or limiting minima the defect was undone and the film relaxed, and any gain of over 0.05 eV was added back there, and at each minimum that is nearer to that film than to the first. That test can miss a gain, so a low site may still owe some of its depth to one. It can also find a gain that a form hadn't taken, which puts that form too high. A vacancy's O was put back in its own place and in other holes, 24 of them for the lowest sites. Hops between those minima were then tried in rounds, the likeliest to carry the flow first, by nudged elastic bands, and each saddle was converged and relaxed down both sides. It gets the lesser of their gains, and lies no lower than either. A converged elastic band also joins its own ends, at its top, and a low one that failed to was run longer, with twice the images. A band can step over a narrow saddle or a gain, or pass through a minimum or a hop that spans the cell, and so may join its ends too low. A minimum's chain across the cell was counted from the first film. But once the search had ended, up to two refused minima of charge +2 were tested further, if they lay over 0.05 eV under the lowest and had no chain as counted from a film that had relaxed for good. Each was kept if it stayed that low after more tests for a gain, and also after allowing for its change against plain vacancies in a cell four times as large. A gain that those tests found was also added back at any kept minimum that is nearer to its film than to every earlier one. The long-range barrier is the top of the lowest way that was found from a site to its own periodic image, over the cell's lowest site, without the zero-point energy. The diffusivity D is that of one defect in equilibrium on the whole periodic network, as the mean of three axes. The search aims at the lowest way in any direction, so D is often that of one channel, which repeats from cell to cell. Rates are from harmonic transition-state theory with quantum modes and no thermal expansion, times Skodje and Truhlar's tunnelling factor for a parabolic barrier. A prefactor is one saddle's rate divided by exp(−barrier/kT), so it includes the zero-point energy, which the barrier leaves out. Every method's rate has r²SCAN's prefactor, in which any other mode within 15 cm⁻¹ of zero counts as 15. The modes are the whole cell's, at the search's settings. A site's share of the time includes its vibrations' free energy, and a rate from the lowest site counts only for that site's share. Only the sites and saddles that matter most were converged at 540 eV, and have their own hybrids and modes. The rest keep the search's energies, moved as those moved on average, though a hybrid can reorder them by a few tenths of an eV. A linear fit of ours, of the hybrids' energies to interatomic distances, then picked any further minima of charge +2 that a hybrid might put under the lowest, and up to three of those were converged too. One was passed over if it lay in another relaxed film, or if its own or a neighbour's undoing showed a gain in r²SCAN, or by that fit one of over half its depth in a hybrid. No value is the fit's. It also picked saddles to converge, where their assumed heights made a hybrid's way across seem too low or too high. A step's free energy is never taken as lower than that of either end. Where unconverged minima more than halved D in that way, the weightiest were converged too. A missed hop would make D too low, and a missed deeper site too high. A real film also has rarer and deeper sites than one cell, and other defects that trap, so fewer defects should move more slowly there. A formation energy has the Fermi level at the same method's conduction edge, with the atoms at rest, counts O from ½O₂ and H from ½H₂, and has Kumagai and Oba's correction for a charge's images, as the mean over the cell's converged structures at that charge. The level is the Fermi level at which the lowest forms that were found at the two charges tie, wherever they lie in the cell. It's counted from that edge, so one in the gap is negative. D is the vacancy's, as the net flow of O that it carries, and not a tracer's. D at the edge is for the Fermi level at the conduction edge, if the ionised vacancy freely becomes the cell's lowest neutral one, which is assumed not to move. That one's hops would raise it, and a lower neutral form would lower it. It leaves out the charge +1, and the change in vibrations between those two. In, Ga and Zn count as bonded to O within 2.65, 2.35 and 2.5 Å, and to H within 2.45, 2.2 and 2.25. A bond to O is broken or made if it passes that by 0.15 Å on both sides.", "film's_making": "The film is modelled by 8 cubic, periodic and stoichiometric cells of 174 atoms, with no surface and no hydrogen of their own. A learned potential cooled each from a melt, at 10 K/ps from 1,900 to 700 K, at no pressure. r²SCAN relaxed the cells to zero pressure, though a cube keeps a shear stress of about 1 GPa, and aged them: it put a vacancy (neutral, and +2) or a proton at each O, or a hydride beside each metal atom, relaxed, undid that and relaxed again, and kept any form that was over 0.04 eV lower with no O–O or metal–metal bond. A wider search can still find lower ones. A sputtered or ALD film isn't made so, and its structure may differ.", "known_errors": "An ionised vacancy's change fills much of so small a cell, so one cell's figures are rough. In six cells of different compositions, r²SCAN's search went on with more starts at every O, about 65% more hops and a longer anneal at 1,000 K. That found a lower way across in three, by 0.10 to 0.32 eV, and moved the barrier by 0.13 eV (root mean square; 9%) and D at 300 °C by 0.9 of a decade. In 12 cells the lowest site and the two weightiest saddles were converged again in a cell eight times as large, in r²SCAN at the lower cutoff and with no new search. The heights of 19 saddles moved by 0.27 eV (root mean square; 19% of the mean barrier), and by up to 0.8, while 5 didn't converge. None of those cells was of lowered density. A minimum that is nearer to several relaxed films than to the first takes the greatest of their gains, which may be too much. At the search's own sites every method takes r²SCAN's gain, which the lowest has in about a third of the cells. Some of a site's depth in a hybrid may be a gain of the film's that r²SCAN lacks. The remaining tests were of single hops in such films. At the full cutoff and with opposite finite differences, 12 hops' r²SCAN prefactors moved by 0.08 of a decade (root mean square; 20%), but the harmonic approximation itself wasn't tested. At the same structures, 31 r²SCAN barriers differed in VASP by 0.05 eV (root mean square; 6%). Against the RPA at the same structures, 36 barriers of defects with H were on average 12% lower in r²SCAN, and 7 to 8% in HSE06 and DD-PBE0, while HISS's scattered by 12%. For 24 of bare vacancies, the root mean square difference was 5% in HSE06 and DD-PBE0, 10% in r²SCAN and 14% in HISS.", "lab_check": "We found no measured barrier or rate that is known to be this defect's, so these values are unchecked. Models of films' anneals and transistors' drift that were built on like calculations have missed their tests against measurements.", "cell": {"name": "cell 3", "atoms": "In24 Ga36 Zn12 O102", "side_Å": 12.95, "film's_density_g/cm³": 5.81, "defects_per_cm³": "5e+20"}, "search": "777 relaxations and 630 tried hops gave 463 minima and 281 saddles that were kept. Of those, 7 sites and 12 tops were converged at 540 eV and kept, which in r²SCAN at 300 °C have 100% of the defect's time and 90% of the resistance. The main ones are given.", "lowest_sites": [{"site": "O 159 (InGa2)", "film's_change": {"furthest_move": "Ga by 0.73 Å", "move_over_0.5_Å": "2 Ga and 2 O", "bonds_broken": "1 In–O, 1 Ga–O and 1 Zn–O", "bonds_made": "2 In–O and 3 Ga–O"}, "over_the_lowest_eV": {"r²SCAN": 0.0, "HSE06": 0.0, "DD-PBE0": 0.0, "HISS": 0.0, "HSE06, relaxed": 0.0}, "share_of_the_defect's_time_in_r²SCAN": {"100 °C": "10%", "400 °C": "2%"}}, {"site": "O 89 (In2Ga)", "film's_change": {"furthest_move": "In by 1.23 Å", "move_over_0.5_Å": "3 In, 2 Ga, 3 Zn and 10 O", "bonds_broken": "3 In–O, 3 Ga–O and 4 Zn–O", "bonds_made": "2 In–O, 5 Ga–O and 2 Zn–O"}, "over_the_lowest_eV": {"r²SCAN": 0.15, "HSE06": 0.21, "DD-PBE0": 0.25, "HISS": 0.34, "HSE06, relaxed": 0.18}, "share_of_the_defect's_time_in_r²SCAN": {"100 °C": "89%", "400 °C": "93%"}, "notes": ["Here or in a minimum beside it the film itself has relaxed for good, for which 0.05 eV, from the search, was added to every method's energy."]}], "lowest_way_across_in_r²SCAN": {"steps": 19, "sites": "O 169 (InGa2), O 152 (In2Ga), O 125 (In2GaZn), O 101 (Ga2Zn), O 120 (InGaZn2), O 108 (Ga2Zn2), O 114 (InGa2), O 85 (In2Ga), O 169 (InGa2)"}, "limiting_steps": [{"step": "O moves into the vacancy", "top": "a saddle", "sites": ["In2Ga", "InGa2"], "O_moves_Å": 1.84, "film's_change": {"furthest_move": "O by 1.84 Å", "move_over_0.5_Å": "3 O, 1 Ga and 1 In", "bonds_broken": "3 In–O and 1 Ga–O", "bonds_made": "1 In–O, 2 Ga–O and 1 Zn–O"}, "moving_O's_metals": "In at 2.07 Å (5 O), In at 2.17 Å (5 O), In at 2.56 Å (6 O)", "atoms_within_3.5_Å_of_the_moving_O_xyz": "O 0.00 0.00 0.00; In -1.45 -1.19 -0.89; In -1.29 1.26 1.20; Ga 1.20 1.32 -1.58; In 1.53 -1.27 1.61; O 0.74 2.62 -0.25; O -2.82 0.07 0.31; O 2.69 -1.10 -0.19; O 2.34 0.76 1.62; O 1.10 -0.02 -2.79; O -0.27 -2.21 2.23; O 0.12 2.11 2.45; Ga 1.63 2.49 1.41; O -0.49 -2.46 -2.23; Ga 1.23 -1.80 -2.68", "imaginary_wavenumber_cm⁻¹": 111, "over_the_lowest_site_eV": {"r²SCAN": 1.48, "HSE06": 1.51, "DD-PBE0": 1.54, "HISS": 1.67, "HSE06, relaxed": 1.45}, "prefactor_from_r²SCAN's_lowest_site_THz": {"100 °C": 210.0, "200 °C": 190.0, "300 °C": 180.0, "400 °C": 180.0}, "share_of_the_network's_resistance_in_r²SCAN": {"100 °C": "59%", "400 °C": "29%"}, "sets_the_barrier_in": ["r²SCAN", "HSE06", "DD-PBE0", "HISS", "HSE06, relaxed"]}, {"step": "O moves into the vacancy", "top": "a saddle", "sites": ["In2GaZn", "InGa2"], "O_moves_Å": 1.89, "film's_change": {"furthest_move": "O by 1.89 Å", "move_over_0.5_Å": "2 O and 1 In", "bonds_broken": "1 In–O and 2 Ga–O", "bonds_made": "2 In–O, 1 Ga–O and 1 Zn–O"}, "moving_O's_metals": "Ga at 1.79 Å (4 O), Zn at 1.97 Å (4 O), In at 2.23 Å (5 O)", "atoms_within_3.5_Å_of_the_moving_O_xyz": "O 0.00 0.00 0.00; Ga 1.65 -0.61 -0.27; Zn -1.33 0.46 -1.39; In -0.73 1.27 1.68; Ga -0.72 -2.31 0.79; O -2.30 1.11 0.24; O 1.09 -2.41 -0.16; O 0.67 -0.17 2.73; O -2.04 -1.40 1.75; O -0.04 0.92 -3.01; O 3.16 0.21 0.39; O 2.28 -1.04 -2.04; O 1.70 2.32 1.85; Ga -3.31 -0.18 1.05; O -2.44 -0.82 -2.36", "imaginary_wavenumber_cm⁻¹": 119, "over_the_lowest_site_eV": {"r²SCAN": 1.43, "HSE06": 1.5, "DD-PBE0": 1.54, "HISS": 1.71, "HSE06, relaxed": 1.48}, "prefactor_from_r²SCAN's_lowest_site_THz": {"100 °C": 190.0, "200 °C": 150.0, "300 °C": 130.0, "400 °C": 130.0}, "share_of_the_network's_resistance_in_r²SCAN": {"100 °C": "16%", "400 °C": "18%"}}, {"step": "O moves into the vacancy", "top": "a saddle", "sites": ["In2Ga", "InGa2"], "O_moves_Å": 2.11, "film's_change": {"furthest_move": "O by 2.11 Å", "move_over_0.5_Å": "4 O and 1 Ga", "bonds_broken": "4 In–O and 1 Ga–O", "bonds_made": "1 In–O, 2 Ga–O and 2 Zn–O"}, "moving_O's_metals": "In at 2.07 Å (5 O), In at 2.18 Å (5 O), In at 2.56 Å (6 O)", "atoms_within_3.5_Å_of_the_moving_O_xyz": "O 0.00 0.00 0.00; In -1.43 -1.16 -0.95; In -1.31 1.28 1.19; Ga 1.19 1.28 -1.58; In 1.52 -1.23 1.65; O 0.70 2.61 -0.26; O -2.80 0.07 0.29; O 2.72 -1.06 -0.11; O 2.29 0.82 1.65; O 1.07 -0.04 -2.80; O -0.28 -2.20 2.31; O 0.08 2.14 2.46; Ga 1.57 2.53 1.42; O -0.53 -2.47 -2.30; Ga 3.44 0.58 0.17", "imaginary_wavenumber_cm⁻¹": 114, "over_the_lowest_site_eV": {"r²SCAN": 1.5, "HSE06": 1.59, "DD-PBE0": 1.62, "HISS": 1.72, "HSE06, relaxed": 1.57}, "prefactor_from_r²SCAN's_lowest_site_THz": {"100 °C": 100.0, "200 °C": 93.0, "300 °C": 90.0, "400 °C": 88.0}, "share_of_the_network's_resistance_in_r²SCAN": {"100 °C": "14%", "400 °C": "10%"}}], "long-range_barrier_eV": {"r²SCAN": 1.48, "HSE06": 1.51, "DD-PBE0": 1.54, "HISS": 1.67, "HSE06, relaxed": 1.45}, "its_range_across_methods": {"eV": 0.22, "percent_of_their_mean": 14}, "that_barrier_plus_the_lowest_site's_formation_energy_eV": {"r²SCAN": 3.56, "HSE06": 3.71, "DD-PBE0": 4.62, "HISS": 4.78, "HSE06, relaxed": 3.82}, "plainly_relaxed_vacancies_over_the_lowest_site_in_r²SCAN_eV": {"least": 0.19, "median": 1.58}, "level_(+2/0)_between_the_lowest_forms,_from_the_conduction_edge_eV": {"r²SCAN": 0.3, "HSE06": 0.07, "DD-PBE0": -0.35, "HISS": -0.27, "HSE06, relaxed": 0.01}, "diffusivity": {"100 °C": {"log10_of_D_in_cm²/s": {"r²SCAN": -20.6, "HSE06": -20.7, "DD-PBE0": -20.9, "HISS": -22.4, "HSE06, relaxed": -20.5}, "range_in_decades": 1.9, "log10_of_D_at_the_edge": {"r²SCAN": -20.6, "HSE06": -20.7, "DD-PBE0": -30.1, "HISS": -29.3, "HSE06, relaxed": -20.6}}, "200 °C": {"log10_of_D_in_cm²/s": {"r²SCAN": -16.8, "HSE06": -16.9, "DD-PBE0": -16.9, "HISS": -18.0, "HSE06, relaxed": -16.8}, "range_in_decades": 1.2, "log10_of_D_at_the_edge": {"r²SCAN": -16.8, "HSE06": -16.9, "DD-PBE0": -23.8, "HISS": -23.1, "HSE06, relaxed": -16.9}}, "300 °C": {"log10_of_D_in_cm²/s": {"r²SCAN": -14.3, "DD-PBE0": -14.5, "HISS": -15.2}, "range_in_decades": 0.8, "log10_of_D_at_the_edge": {"r²SCAN": -14.3}}, "400 °C": {"log10_of_D_in_cm²/s": {"r²SCAN": -12.6, "HSE06": -12.7, "DD-PBE0": -12.8, "HISS": -13.2, "HSE06, relaxed": -12.8}, "range_in_decades": 0.6, "log10_of_D_at_the_edge": {"r²SCAN": -12.6, "HSE06": -12.7, "DD-PBE0": -16.9, "HISS": -16.3, "HSE06, relaxed": -12.8}}}, "Arrhenius_fit_of_D": {"activation_energy_eV": {"r²SCAN": 1.33, "HSE06": 1.32, "DD-PBE0": 1.35, "HISS": 1.53, "HSE06, relaxed": 1.3}, "log10_of_D0_in_cm²/s": {"r²SCAN": -2.6, "HSE06": -2.8, "DD-PBE0": -2.6, "HISS": -1.7, "HSE06, relaxed": -3.0}}, "notes": ["The defect was undone at 62 minima of charge +2, and gains of up to 0.23 eV were added back at 38 of all 463.", "At 3 of the converged sites and tops the run in relaxed HSE06 failed or moved away, so the HSE06 single point stands in, plus the others' mean change on relaxing."], "run_times": ["rough r²SCAN relaxations of a search, in our DFT code, 218 runs (174 atoms): 56 to 2,097 s each on 4 vCPUs (AMD EPYC, Intel Xeon).", "rough r²SCAN searches for saddles, from guesses or nudged elastic bands, with their descents, in our DFT code, 452 runs (173 atoms): 108 to 6,821 s each on 4 vCPUs (AMD EPYC, Intel Xeon).", "r²SCAN relaxation and single point, in our DFT code, 9 runs (173 atoms): 179 to 443 s each on 8 vCPUs (AMD EPYC, Intel Xeon).", "single points in HSE06, DD-PBE0, HISS, with the search for lower states, in our DFT code, 18 runs (173 atoms): 40 to 70 s each on one H100.", "HSE06 relaxation and single point, in our DFT code, 9 runs (173 atoms): 23 to 38 s each on one H100.", "the whole cell's rough r²SCAN force constants, by finite differences, in our DFT code, 16 runs (173 atoms): 129 to 194 s each on one H100.", "r²SCAN saddle search and single point, in our DFT code, 9 runs (173 atoms): 410 to 833 s each on 8 vCPUs (Intel Xeon).", "HSE06 saddle search and single point, in our DFT code, 9 runs (173 atoms): 31 to 60 s each on one H100.", "the molecule O₂ in each method, in our DFT code (2 atoms): 42 s on one H200."]}